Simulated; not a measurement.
{"series": "Adsorption of trimethylsilyl compounds, Me3SiX, on TiN(111), with a full layer of NH in the places of the next N, beyond DFT", "what_changes": "the group X", "about": "These values are gathered from the members' own records, and the series may have further members that aren't given here. A pair of members is compared in the methods that have both. The methods disagree on it if two put it in opposite orders, each by more than any stated margin, and it's otherwise too close to tell if one is within that margin. Signs are counted likewise. A percentage is null where the mean size is within the margin. Agreement between methods doesn't show that they're right.", "quantities": [{"quantity": "adsorption energy, in eV", "methods_and_checks": ["Plane-wave PAW DFT, with one adsorbate in a periodic slab's cell. A learned potential proposed the poses, r²SCAN+rVV10 relaxed the best, and the other functionals took its lowest structure, which they relaxed again on metals and left as it was elsewhere, so another form may be lower in them. Each value is for the lowest structure found in which the adsorbate stays whole, counted from the clean slab and the free adsorbate, and is negative for binding. A member that reacted in every start, or in effect in its lowest structure, is missing. Reactions weren't searched for and no barrier was calculated, so a member with no remark on a lower product may be only metastable too. Members can also differ in their cell, as each one's coverage shows, and unlike surfaces in their slab's thickness and in how fully they're ended. The methods beyond DFT are single points on r²SCAN+rVV10's structures. The RPA takes the whole slab and PBEsol's orbitals, and rSE adds renormalised single excitations. A CCSD(T)-corrected value is RPA+rSE's on the slab, or failing that r²SCAN+rVV10's, plus CCSD(T)'s difference from it on a capped cluster."], "members": [{"member": "SiMe3Cl", "note": "1.1 per nm²; no bond to the surface; in r²SCAN+rVV10 its class is unchecked against measurements; in RPA its class is unchecked against measurements", "RPA": -0.38, "r²SCAN+rVV10": -0.48, "rev-vdW-DF2": -0.42, "vdW-DF2": -0.44}, {"member": "SiMe3(OMe)", "note": "1.1 per nm²; no bond to the surface; in r²SCAN+rVV10 its class is unchecked against measurements; in RPA its class is unchecked against measurements", "RPA": -0.41, "r²SCAN+rVV10": -0.54, "rev-vdW-DF2": -0.46, "vdW-DF2": -0.49}, {"member": "SiMe3(NMe2)", "note": "1.1 per nm²; hydrogen-bonded; in r²SCAN+rVV10 its class is unchecked against measurements; in RPA its class is unchecked against measurements", "RPA": -0.51, "r²SCAN+rVV10": -0.66, "rev-vdW-DF2": -0.59, "vdW-DF2": -0.6}], "agreement": {"margin": 0.05, "all methods": {"on_each_member's_sign": {"agree": 3, "disagree": 0}, "on_each_pair's_order": {"agree": 2, "disagree": 0, "too_close_to_tell": 1}}, "r²SCAN+rVV10 against RPA": {"on_each_member's_sign": {"agree": 3, "disagree": 0}, "on_each_pair's_order": {"agree": 2, "disagree": 0, "too_close_to_tell": 1}, "mean_difference": -0.127, "mean_absolute_difference_as_percent_of_the_mean_size": 29.2, "mean_absolute_difference_in_changes_between_members_as_percent_of_their_mean_size": 38.5}, "rev-vdW-DF2 against RPA": {"on_each_member's_sign": {"agree": 3, "disagree": 0}, "on_each_pair's_order": {"agree": 2, "disagree": 0, "too_close_to_tell": 1}, "mean_difference": -0.0567, "mean_absolute_difference_as_percent_of_the_mean_size": 13.1, "mean_absolute_difference_in_changes_between_members_as_percent_of_their_mean_size": 30.8}, "vdW-DF2 against RPA": {"on_each_member's_sign": {"agree": 3, "disagree": 0}, "on_each_pair's_order": {"agree": 2, "disagree": 0, "too_close_to_tell": 1}, "mean_difference": -0.0767, "mean_absolute_difference_as_percent_of_the_mean_size": 17.7, "mean_absolute_difference_in_changes_between_members_as_percent_of_their_mean_size": 23.1}}}]}